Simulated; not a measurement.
{"series": "Reactions with SiHCl3 in the gas: silylation, by its H–SiCl3, at a precursor's H", "what_changes": "the precursor, which may be a fragment of one or the product of its earlier exchanges, and may never have been made", "about": "These values are gathered from the members' own records, and the series may have further members that aren't given here. A pair of members is compared in the methods that have both. The methods disagree on it if two put it in opposite orders, each by more than any stated margin, and it's otherwise too close to tell if one is within that margin. Signs are counted likewise. A percentage is null where the mean size is within the margin. Agreement between methods doesn't show that they're right.", "quantities": [{"quantity": "the reaction's enthalpy at 298 K, in kJ/mol", "methods_and_checks": ["Single points in def2-TZVPD in PySCF, on ωB97X-D3(BJ) structures (or in a few cases ωB97X-V's) that the learned potential OrbMol-v2 proposed, with harmonic thermal terms. Each is one reaction of free molecules in the gas, which was listed by rule, and the pair may react faster in another way. Against measurements on small molecules, ωB97M-V missed three of our five marks. Its reaction enthalpies are off by 7 kJ/mol on average (8%) in 27 cases with no transition metal, which passed, and by 20 (24%) in 14 with one, which missed. Its 16 rates of abstraction are off threefold on average, which passed. Its 12 other rates are off twentyfold, and their changes between like cases by 106%, which missed. The worst are its only two of transition metals: Ti(NMe2)4 with NH3 is ten million times too slow, for no known reason, and Fe(CO)4 with H2, which changes spin, 20,000 times too fast. Its 20 activation energies are off by 7 kJ/mol (42%), which missed. In that order CCSD(T), which lacks that Ti case, is off by 6%, 16%, elevenfold, eightfold and 21%. Four more cases have no calculated rate. Nearly all the rates are of silanes and germanes, and none is of Mo, W, Ru, Rh or Ir, nor of an exchange between centres, a silylation, an addition to an oxo or a transfer of O."], "members": [{"member": "AlH(CH3)2 + SiHCl3 → Al(SiCl3)(CH3)2 + H2", "ωB97M-V": 2.5, "PW6B95-D3(BJ)": -7.8, "PBE0-D3(BJ)": -12.5, "r²SCAN-D4": -7.9}, {"member": "GeH4 + SiHCl3 → GeH3SiCl3 + H2", "ωB97M-V": -0.1, "PW6B95-D3(BJ)": -5.3, "PBE0-D3(BJ)": -8.7, "r²SCAN-D4": -7.2}, {"member": "MoH2Cp2 + SiHCl3 → MoH(SiCl3)Cp2 + H2 (Cp is cyclopentadienyl, C5H5)", "note": "Its own record has doubts.", "ωB97M-V": -77.2, "PW6B95-D3(BJ)": -84.0, "PBE0-D3(BJ)": -77.9, "r²SCAN-D4": -64.8}, {"member": "SiH2Cl2 + SiHCl3 → SiHCl2SiCl3 + H2", "ωB97M-V": 20.3, "PW6B95-D3(BJ)": 11.9, "PBE0-D3(BJ)": 6.4, "r²SCAN-D4": 9.5}, {"member": "SiH2I2 + SiHCl3 → SiHI2SiCl3 + H2", "ωB97M-V": 9.5, "PW6B95-D3(BJ)": -1.0, "PBE0-D3(BJ)": -5.3, "r²SCAN-D4": -0.3}, {"member": "SiH3N(CH3)2 + SiHCl3 → CH3N(CH3)SiH2SiCl3 + H2", "ωB97M-V": 7.4, "PW6B95-D3(BJ)": -1.6, "PBE0-D3(BJ)": -6.9, "r²SCAN-D4": -3.5}, {"member": "SiHCl3 + SiHCl3 → Si2Cl6 + H2", "ωB97M-V": 19.2, "PW6B95-D3(BJ)": 10.7, "PBE0-D3(BJ)": 5.2, "r²SCAN-D4": 8.4}, {"member": "WH2Cp2 + SiHCl3 → WH(SiCl3)Cp2 + H2 (Cp is cyclopentadienyl, C5H5)", "ωB97M-V": -73.4, "PW6B95-D3(BJ)": -79.7, "PBE0-D3(BJ)": -74.0, "r²SCAN-D4": -61.5}], "agreement": {"margin": 4.0, "all methods": {"on_each_member's_sign": {"agree": 4, "disagree": 2, "too_close_to_tell": 2}, "on_each_pair's_order": {"agree": 22, "disagree": 0, "too_close_to_tell": 6}}, "PW6B95-D3(BJ) against ωB97M-V": {"on_each_member's_sign": {"agree": 4, "disagree": 0, "too_close_to_tell": 4}, "on_each_pair's_order": {"agree": 23, "disagree": 0, "too_close_to_tell": 5}, "mean_difference": -8.12, "mean_absolute_difference_as_percent_of_the_mean_size": 31.0, "mean_absolute_difference_in_changes_between_members_as_percent_of_their_mean_size": 5.4}, "PBE0-D3(BJ) against ωB97M-V": {"on_each_member's_sign": {"agree": 4, "disagree": 2, "too_close_to_tell": 2}, "on_each_pair's_order": {"agree": 22, "disagree": 0, "too_close_to_tell": 6}, "mean_difference": -10.2, "mean_absolute_difference_as_percent_of_the_mean_size": 39.1, "mean_absolute_difference_in_changes_between_members_as_percent_of_their_mean_size": 16.0}, "r²SCAN-D4 against ωB97M-V": {"on_each_member's_sign": {"agree": 4, "disagree": 0, "too_close_to_tell": 4}, "on_each_pair's_order": {"agree": 23, "disagree": 0, "too_close_to_tell": 5}, "mean_difference": -4.44, "mean_absolute_difference_as_percent_of_the_mean_size": 40.1, "mean_absolute_difference_in_changes_between_members_as_percent_of_their_mean_size": 24.4}}}, {"quantity": "the enthalpy of the fastest path's highest saddle over the free reactants at 298 K, in kJ/mol", "methods_and_checks": ["Single points in def2-TZVPD in PySCF, on ωB97X-D3(BJ) structures (or in a few cases ωB97X-V's) that the learned potential OrbMol-v2 proposed, with harmonic thermal terms. Each is one reaction of free molecules in the gas, which was listed by rule, and the pair may react faster in another way. Against measurements on small molecules, ωB97M-V missed three of our five marks. Its reaction enthalpies are off by 7 kJ/mol on average (8%) in 27 cases with no transition metal, which passed, and by 20 (24%) in 14 with one, which missed. Its 16 rates of abstraction are off threefold on average, which passed. Its 12 other rates are off twentyfold, and their changes between like cases by 106%, which missed. The worst are its only two of transition metals: Ti(NMe2)4 with NH3 is ten million times too slow, for no known reason, and Fe(CO)4 with H2, which changes spin, 20,000 times too fast. Its 20 activation energies are off by 7 kJ/mol (42%), which missed. In that order CCSD(T), which lacks that Ti case, is off by 6%, 16%, elevenfold, eightfold and 21%. Four more cases have no calculated rate. Nearly all the rates are of silanes and germanes, and none is of Mo, W, Ru, Rh or Ir, nor of an exchange between centres, a silylation, an addition to an oxo or a transfer of O."], "members": [{"member": "AlH(CH3)2 + SiHCl3 → Al(SiCl3)(CH3)2 + H2", "ωB97M-V": 97.6, "PW6B95-D3(BJ)": 82.3, "PBE0-D3(BJ)": 67.6, "r²SCAN-D4": 67.1}, {"member": "GeH4 + SiHCl3 → GeH3SiCl3 + H2", "ωB97M-V": 280.2, "PW6B95-D3(BJ)": 264.0, "PBE0-D3(BJ)": 249.1, "r²SCAN-D4": 250.4}, {"member": "MoH2Cp2 + SiHCl3 → MoH(SiCl3)Cp2 + H2 (Cp is cyclopentadienyl, C5H5)", "note": "Its own record has doubts.", "ωB97M-V": 148.3, "PW6B95-D3(BJ)": 133.4, "PBE0-D3(BJ)": 139.2, "r²SCAN-D4": 144.2}, {"member": "SiH2Cl2 + SiHCl3 → SiHCl2SiCl3 + H2", "ωB97M-V": 279.4, "PW6B95-D3(BJ)": 263.6, "PBE0-D3(BJ)": 246.0, "r²SCAN-D4": 249.3}, {"member": "SiH2I2 + SiHCl3 → SiHI2SiCl3 + H2", "ωB97M-V": 277.5, "PW6B95-D3(BJ)": 256.3, "PBE0-D3(BJ)": 240.5, "r²SCAN-D4": 246.3}, {"member": "SiH3N(CH3)2 + SiHCl3 → CH3N(CH3)SiH2SiCl3 + H2", "ωB97M-V": 216.2, "PW6B95-D3(BJ)": 198.9, "PBE0-D3(BJ)": 183.1, "r²SCAN-D4": 183.7}, {"member": "SiHCl3 + SiHCl3 → Si2Cl6 + H2", "ωB97M-V": 298.0, "PW6B95-D3(BJ)": 280.9, "PBE0-D3(BJ)": 264.0, "r²SCAN-D4": 267.7}, {"member": "WH2Cp2 + SiHCl3 → WH(SiCl3)Cp2 + H2 (Cp is cyclopentadienyl, C5H5)", "ωB97M-V": 155.4, "PW6B95-D3(BJ)": 140.9, "PBE0-D3(BJ)": 144.3, "r²SCAN-D4": 149.4}], "agreement": {"margin": 4.0, "all methods": {"on_each_member's_sign": {"agree": 8, "disagree": 0}, "on_each_pair's_order": {"agree": 25, "disagree": 0, "too_close_to_tell": 3}}, "PW6B95-D3(BJ) against ωB97M-V": {"on_each_member's_sign": {"agree": 8, "disagree": 0}, "on_each_pair's_order": {"agree": 25, "disagree": 0, "too_close_to_tell": 3}, "mean_difference": -16.5, "mean_absolute_difference_as_percent_of_the_mean_size": 7.5, "mean_absolute_difference_in_changes_between_members_as_percent_of_their_mean_size": 2.6}, "PBE0-D3(BJ) against ωB97M-V": {"on_each_member's_sign": {"agree": 8, "disagree": 0}, "on_each_pair's_order": {"agree": 25, "disagree": 0, "too_close_to_tell": 3}, "mean_difference": -27.3, "mean_absolute_difference_as_percent_of_the_mean_size": 12.5, "mean_absolute_difference_in_changes_between_members_as_percent_of_their_mean_size": 12.9}, "r²SCAN-D4 against ωB97M-V": {"on_each_member's_sign": {"agree": 8, "disagree": 0}, "on_each_pair's_order": {"agree": 25, "disagree": 0, "too_close_to_tell": 3}, "mean_difference": -24.3, "mean_absolute_difference_as_percent_of_the_mean_size": 11.1, "mean_absolute_difference_in_changes_between_members_as_percent_of_their_mean_size": 13.1}}}]}